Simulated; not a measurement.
{"formula": "Mg2Pd2Al", "space_group": "C2/c", "property": "orbital make-up of the electronic states", "method": {"name": "r²SCAN, with Löwdin's projections of the states", "program": "our DFT code", "known_error": "In our tests on 61 crystals, our DFT code and VASP agreed within 0.05 eV on a centre and 1 point on a share nine times in ten, but another choice of orbitals often changes a share by 10 to 60% of itself, and typically moves a centre by 0.1 eV, or by 0.3 for an early metal's d and 0.7 for a metal's p."}, "notes": ["Our DFT code projects the states on free atoms' orbitals, made orthogonal by Löwdin's method, and our own script averages over energy, so counts and shares are approximate.", "A shell's centre is the mean energy of the middle 80% of its filled states, over all its element's atoms, and its marks are the means around their 10% and 90% points. Its count includes its share of the bonds, so a formally empty shell has one too.", "Energies are from the Fermi level, and states are counted down to −12 eV, or −17 for Al 3p. A shell may have gaps between its marks, so its centre is a mean and needn't be a level. Weight in a distant band can pull a mark far out, and the centre too.", "Densities of states are of both spins, and are converged to about 5%, except beside narrow peaks and in dips. Those at the Fermi level are averaged over about 0.1 eV, so beside a steep edge they take in its tail.", "The rest of the states lies in shells that aren't named, such as most elements' outer s, or in no orbital, as between the atoms. Most metals' empty p shells aren't projected on, so their neighbours' counts and shares take in part of that weight."], "caution": "The crystal's structure or ground state is in some doubt; see the notes after the results.", "values": {"filled_shells": {"Pd 4d": {"electrons_per_atom": 9.5, "centre_eV": -3.53, "lower_mark_eV": -4.9, "upper_mark_eV": -2.2}, "Al 3p": {"electrons_per_atom": 2.7, "centre_eV": -3.12, "lower_mark_eV": -5.5, "upper_mark_eV": -0.4}}, "states_at_the_fermi_level_per_eV_per_atom": 0.28, "mean_states_per_eV_per_atom_in_ranges_from_the_fermi_level": {"−1.5 to 0 eV": 0.34, "−0.3 to 0 eV": 0.31, "0 to 0.3 eV": 0.29, "0 to 1.5 eV": 0.3}, "shares_at_the_fermi_level_percent": {"Al 3p": 43, "Pd 4d": 19, "the rest": 39}, "states_at_the_fermi_level_per_eV_per_atom_of_its_element": {"Pd 4d": 0.13, "Al 3p": 0.59}}, "structure": {"cell": {"a": 9.655, "b": 5.155, "c": 7.261, "beta": 105.26}, "sites": [["Mg", "8f", 0.1568, 0.1431, 0.152], ["Pd", "8f", 0.1263, 0.3584, 0.5007], ["Al", "4e", 0, 0.6636, 0.25]], "relaxed_in": "r²SCAN", "starting_structure": "a guess, made by putting other elements into another crystal's structure, and relaxing or resizing it with learned potentials"}, "ground_state": {"method": "r²SCAN", "program": "our DFT code", "energy_above_hull_meV_per_atom": 95, "magnetic_order": "none"}, "notes_on_the_results": {"notes": ["Within 1.5 eV of the Fermi level the density of states, per eV and atom and averaged over about 0.1 eV, is highest (0.39) at the lower end of that range. Within 1.5 eV of the Fermi level it is lowest (0.26) at +0.35 eV.", "The remaining notes are on the crystal's structure and ground state.", "Learned potentials relaxed some other structures of this formula and put them higher, and DFT didn't calculate them, so one may still be lower."]}, "run_times": {"this_property": ["Our DFT code, r²SCAN single point with density of states (10 atoms, 320 k-points, 2,250-point k-mesh for the density of states): 60 s on 16 vCPUs (Intel Xeon)."]}}